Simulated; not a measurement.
{"property": "nucleation of a metal on a surface: a small cluster, flat against heaped", "metal": "Mo", "atoms": 2, "substrate": "Si(111), with one CH₃ on each top Si atom", "series": ["Mo clusters on Si(111), with one CH₃ on each top Si atom, by the number of atoms", "Clusters of 2 atoms on Si(111), with one CH₃ on each top Si atom, by the metal", "Clusters of 2 Mo atoms, by the substrate"], "slab": "The slab was cut from the bulk crystal, with 3 bilayers and an H-capped back. The lowest bilayer and its H are held. Its cell has 99 atoms. A cluster on top may be only metastable, and bindings can't be compared between metals here.", "method": "Plane-wave PAW DFT, with a dipole correction, a 2×2 k-mesh and 0.03 eV of Gaussian smearing, from which the energies are extrapolated to none. r²SCAN+rVV10 (cutoff 510 eV) chose the structures. PBEsol (510 eV) and rev-vdW-DF2 (510 eV) relaxed those again wherever they give a value, with no wider search. All are on r²SCAN+rVV10's lattice. HSE06+D3(BJ) (510 eV) gives single points on r²SCAN+rVV10's structures. In the DFT code each final energy had a search for lower electronic states with collinear spins, which doesn't try every magnetic order. There is no spin–orbit, zero-point or thermal term, and no vibrations were calculated. The free atom is in each method's lowest state, which needn't be the real atom's.", "search": "The learned potentials PET-MAD-S v1.6.0 and PET-OMat-S v1.0.0 (with D3) and a third one relaxed 406 random, grown and altered starts, some of them as deep as the lone adatom, and any that split or came within 4.3 Å of its periodic image was dropped. r²SCAN+rVV10 at 450 eV on a 1×1 k-mesh shifted off Γ began to relax 20 of their low structures, and went on with 14, of which 6 had the full settings. A potential also chose some of the relaxations' steps, but every structure here ends on DFT's own forces (at most 0.06 eV/Å, or 0.08 in the other relaxed methods).", "definitions": "A cluster is heaped if an atom sits on top of others, or stands over 1.2 Å above one and clearly further from the slab, so an upright one counts. Any other is called flat, and can be tilted, puckered or even three-dimensional. Either may be a saddle. One under which a bond of the slab has parted counts apart, as reacted. Reactions, alloying and defects weren't searched for. But for their difference, the energies are of the lower of flat and heaped, and a positive binding is a gain.", "known_errors": "This method missed our own marks against measurements. In r²SCAN+rVV10, dimers' binding on metals had a median error of 47% (0.09 eV; always guessing the measured median gives 34%), too strong in 6 of 14, with the right sign in 10 of 11 changes over 0.1 eV. Lone atoms' binding, nearly all on metals, had a median error of 26% (0.53 eV; always guessing the measured median gives 15%), too strong in 21 of 26, with the right sign in 48 of 62 changes over 0.1 eV. Whether the flat cluster of six is the lower gave the observed wetting in 50 of 59 pairs, and wrongly said 'wets' in 9 and 'does not wet' in 0, while guessing that metals alone are wetted gets 50. No nitride, silica or passivated face was among these. A search of twice the effort from another seed, on 25 random pairs of this sort, ended over 0.1 eV lower for 8 of 129 structures and as much higher for 1 (by at most 1.2 eV, or 11% of that one's binding against free atoms). It found 6 forms that the first hadn't, and missed 3. With a denser mesh (and a metal one layer thicker) or a wider sheet, the binding per atom of 12 clusters of four against free atoms moved by at most 0.09 eV (2%). Heaped less flat moved by at most 0.11 eV (10% of its mean size), but for one case whose new search missed the lowest heap, by 2.0 eV.", "doubts": ["Some of these results are doubtful; see the notes after them."], "reacted_over_the_lowest_intact_in_r²SCAN+rVV10_eV": -2.57, "structures_in_r²SCAN+rVV10": {"surface_cell_ang": [[11.53, 0.0], [-5.77, 9.99]], "flat": {"shape": "a line", "raised_atoms": 0, "distances_between_neighbours_ang": [2.01], "each_atom's_nearest_in_the_slab_ang": ["H 3.21", "H 2.62, H 2.65, C 2.89, H 2.91"], "heights_over_the_clean_slab's_highest_atom_but_H_ang": [3.48, 2.82], "largest_move_of_a_slab_atom_but_H_ang": 0.04, "bader_charge_e": 0.07, "atoms'_Hirshfeld_moments_muB": [2.6, -2.6], "moment_of_the_cell_muB": 0.0, "highest_filled_and_lowest_empty_level_on_the_mesh_from_the_vacuum_eV": [-4.47, -3.24], "binding_within_the_cluster_lifted_off_and_frozen_eV": 2.59, "binding_of_that_frozen_cluster_to_the_slab_eV": 0.37, "distance_to_its_periodic_image_ang": 9.7, "atoms_from_its_middle_ang": ["Mo 0.91 0.26 0.33", "Mo -0.91 -0.26 -0.33"], "nearest_slab_atoms_ang": ["H -0.96 0.59 -2.81", "H -0.75 -1.18 -2.81", "C -1.37 -0.35 -3.18", "H -2.39 -0.48 -2.82", "H 1.51 -0.46 -2.74"]}, "heaped": {"shape": "a line", "raised_atoms": 1, "distances_between_neighbours_ang": [2.02], "each_atom's_nearest_in_the_slab_ang": ["H 2.66, H 2.67, H 2.68", "H 4.42"], "heights_over_the_clean_slab's_highest_atom_but_H_ang": [2.47, 4.49], "largest_move_of_a_slab_atom_but_H_ang": 0.03, "bader_charge_e": 0.07, "atoms'_Hirshfeld_moments_muB": [-2.4, 2.6], "moment_of_the_cell_muB": 0.0, "highest_filled_and_lowest_empty_level_on_the_mesh_from_the_vacuum_eV": [-4.33, -3.29], "binding_within_the_cluster_lifted_off_and_frozen_eV": 2.59, "binding_of_that_frozen_cluster_to_the_slab_eV": 0.3, "distance_to_its_periodic_image_ang": 11.5, "atoms_from_its_middle_ang": ["Mo 0.03 0.00 -1.01", "Mo -0.03 0.00 1.01"], "nearest_slab_atoms_ang": ["H -1.56 -0.13 -3.13", "H 0.74 1.46 -3.13", "H 0.98 -1.32 -3.13", "H -1.23 -1.88 -3.09", "H -0.94 2.05 -3.10", "H 2.33 -0.17 -3.09", "C -1.89 -1.11 -3.50", "C 0.06 2.24 -3.50", "C 1.99 -1.13 -3.50"]}, "reacted": {"shape": "a line", "distances_between_neighbours_ang": [2.67], "each_atom's_nearest_in_the_slab_ang": ["H 2.22, H 2.24, Si 2.34, Si 2.43, Si 2.49, Si 2.66", "H 2.18, H 2.24, Si 2.33, Si 2.44, Si 2.48, Si 2.67"], "heights_over_the_clean_slab's_highest_atom_but_H_ang": [-1.23, -1.22], "slab_bonds_parted": {"Si–Si": 3}, "largest_move_of_a_slab_atom_but_H_ang": 2.28, "atoms'_Hirshfeld_moments_muB": [0.0, 0.0], "moment_of_the_cell_muB": 0.0, "highest_filled_and_lowest_empty_level_on_the_mesh_from_the_vacuum_eV": [-3.51, -2.68], "distance_to_its_periodic_image_ang": 8.9, "atoms_from_its_middle_ang": ["Mo 1.33 -0.01 0.00", "Mo -1.33 0.01 0.00"], "nearest_slab_atoms_ang": ["H -2.72 0.50 1.61", "H 2.73 0.56 1.63", "H 1.66 -1.45 1.67", "H -1.52 -1.49 1.67", "Si 0.01 1.15 1.53", "Si 1.76 1.94 -1.41", "Si -1.79 1.94 -1.41", "Si -0.02 -1.35 -1.60", "Si 1.85 -2.52 -0.71", "Si -1.90 -2.51 -0.71", "Si 3.81 0.94 -0.71", "Si -3.83 0.95 -0.71", "C 1.79 -2.46 1.20", "C -3.67 0.92 1.20", "C -1.91 -2.44 1.21", "C 3.74 0.80 1.20", "Si 3.79 -1.31 -1.46", "Si -3.83 -1.30 -1.45"]}}, "lone_adatom": {"in_r²SCAN+rVV10": {"each_atom's_nearest_in_the_slab_ang": ["H 2.06, H 2.06, H 2.07, Si 2.42, Si 2.42, Si 2.42, C 2.55, C 2.55"], "heights_over_the_clean_slab's_highest_atom_but_H_ang": [-1.18], "largest_move_of_a_slab_atom_but_H_ang": 0.1, "atoms'_Hirshfeld_moments_muB": [0.0], "moment_of_the_cell_muB": 0.0, "highest_filled_and_lowest_empty_level_on_the_mesh_from_the_vacuum_eV": [-3.22, -2.55]}}, "free_atom's_unpaired_electrons": {"r²SCAN+rVV10": 6.0}, "bulk_metal_cohesive_energy_eV": {"r²SCAN+rVV10": 5.99}, "clean_slab_in_r²SCAN+rVV10": {"band_edges_from_the_vacuum_on_a_3x3_mesh_through_Gamma_eV": [-3.96, -2.72]}, "notes_on_the_results": {"doubts": ["The lone adatom lies 1.2 Å below the slab's highest atom but H, and so in the surface or a hollow of it.", "With 2 Mo a reacted structure lies lower in r²SCAN+rVV10, so the intact ones that the energies use are only metastable."]}, "run_times": ["relaxations with a learned potential, and not DFT, 5 runs (100 to 101 atoms): 1 to 10 s each on one shared H100.", "search for a cluster's structures on the learned potential PET-MAD-S v1.6.0, 2 runs (100 to 101 atoms): 1,008 to 1,503 s each on 8 vCPUs (AMD EPYC).", "search for a cluster's structures on the learned potential PET-OMat-S v1.0.0, 2 runs (100 to 101 atoms): 490 to 936 s each on 8 vCPUs (AMD EPYC).", "r²SCAN+rVV10 points of a first look at a cluster, in the DFT code, 6 runs (100 to 101 atoms): 137 to 223 s each on 8 vCPUs (AMD EPYC).", "r²SCAN+rVV10 points of a first look at a cluster (first steps chosen on PET-MAD-S v1.6.0, corrected to them), in the DFT code, 14 runs (100 to 101 atoms): 156 to 401 s each on 8 vCPUs (AMD EPYC, Intel Xeon).", "r²SCAN+rVV10 points of a first look at a cluster (first steps chosen on PET-OMat-S v1.0.0, corrected to them), in the DFT code, 5 runs (100 to 101 atoms): 129 to 352 s each on 8 vCPUs (AMD EPYC).", "r²SCAN+rVV10 points that relax a cluster (first steps chosen on PET-MAD-S v1.6.0, corrected to them), in the DFT code, 9 runs (100 to 101 atoms): 79 to 394 s each on 8 vCPUs (AMD EPYC, Intel Xeon).", "r²SCAN+rVV10 points that relax a cluster, in the DFT code, 2 runs (101 atoms): 162 to 174 s each on 8 vCPUs (AMD EPYC).", "r²SCAN+rVV10 points that relax a cluster, with the search for lower states, in the DFT code, 2 runs (101 atoms): 284 to 355 s each on 16 vCPUs (AMD EPYC).", "r²SCAN+rVV10 points that relax a cluster, with the search for lower states (first steps chosen on PET-MAD-S v1.6.0, corrected to them), in the DFT code, 5 runs (100 to 101 atoms): 233 to 455 s each on 16 vCPUs (AMD EPYC, Intel Xeon).", "search for a cluster's structures at the lone adatom's depth, on the learned potential PET-MAD-S v1.6.0, 3 runs (101 atoms): 194 to 386 s each on 16 vCPUs (AMD EPYC).", "search for a cluster's structures at the lone adatom's depth, on the learned potential PET-OMat-S v1.0.0, 3 runs (101 atoms): 168 to 280 s each on 16 vCPUs (AMD EPYC, Intel Xeon).", "r²SCAN+rVV10 points that relax a cluster (first steps chosen on PET-OMat-S v1.0.0, corrected to them), in the DFT code (101 atoms): 76 s on 8 vCPUs (AMD EPYC).", "r²SCAN+rVV10 points of a first look at a cluster (first steps chosen on PET-MAD-S v1.6.0, corrected to them), in the DFT code, 2 runs (101 atoms): 26 to 31 s each on one H100.", "r²SCAN+rVV10 points of a first look at a cluster (first steps chosen on PET-OMat-S v1.0.0, corrected to them), in the DFT code (101 atoms): 22 s on one H100.", "r²SCAN+rVV10 points that relax a cluster (first steps chosen on PET-OMat-S v1.0.0, corrected to them), in the DFT code (101 atoms): 26 s on one H100.", "r²SCAN+rVV10 points that relax a cluster (first steps chosen on PET-MAD-S v1.6.0, corrected to them), in the DFT code (101 atoms): 93 s on one H100.", "PBEsol points that relax a cluster, with the search for lower states, in the DFT code (101 atoms): 354 s on 16 vCPUs (AMD EPYC).", "rev-vdW-DF2 points that relax a cluster, with the search for lower states, in the DFT code (101 atoms): 641 s on 16 vCPUs (AMD EPYC).", "HSE06+D3(BJ) single point of a cluster on its slab, with the search for lower states, in the DFT code, 3 runs (100 to 101 atoms): 30 s each on one H200.", "r²SCAN+rVV10 single points of a cluster lifted off its slab, with the search for lower states, in the DFT code, 2 runs (2 atoms): 110 to 118 s each on 8 vCPUs (AMD EPYC).", "PBEsol points that relax a cluster, with the search for lower states (first steps chosen on PET-MAD-S v1.6.0, corrected to them), in the DFT code, 2 runs (100 to 101 atoms): 159 to 437 s each on 16 vCPUs (AMD EPYC).", "rev-vdW-DF2 points that relax a cluster, with the search for lower states (first steps chosen on PET-MAD-S v1.6.0, corrected to them), in the DFT code, 2 runs (100 to 101 atoms): 154 to 417 s each on 16 vCPUs (AMD EPYC).", "r²SCAN+rVV10 relaxation of a clean slab (99 atoms): 93 s on 16 vCPUs (AMD EPYC).", "test of whether clusters break a slab's bonds, on the learned potential PET-MAD-S v1.6.0 (103 atoms): 178 s on 4 vCPUs (Intel Xeon).", "test of whether clusters break a slab's bonds, on the learned potential PET-OMat-S v1.0.0 (103 atoms): 169 s on 4 vCPUs (Intel Xeon).", "drawing of a cluster's random starts, 14 runs (100 to 105 atoms): 2 to 3 s each on 4 vCPUs (AMD EPYC, Intel Xeon).", "PBEsol relaxation of a clean slab, 2 runs (99 atoms): 16 to 75 s each on 16 vCPUs (AMD EPYC).", "rev-vdW-DF2 relaxation of a clean slab, 2 runs (99 atoms): 27 to 80 s each on 16 vCPUs (AMD EPYC).", "r²SCAN+rVV10 single point of a clean slab, with the search for lower states, in the DFT code (99 atoms): 90 s on 16 vCPUs (AMD EPYC).", "r²SCAN+rVV10 states of a free atom in the DFT code (1 atoms): 32 s on 8 vCPUs (AMD EPYC).", "r²SCAN+rVV10 relaxation of a bulk metal in the DFT code (1 atoms): 11 s on 8 vCPUs (AMD EPYC).", "r²SCAN+rVV10 single point of a clean slab, for its band edges, in the DFT code (99 atoms): 9 s on one H200.", "PBEsol single point of a clean slab, with the search for lower states, in the DFT code (99 atoms): 69 s on 16 vCPUs (AMD EPYC).", "PBEsol states of a free atom in the DFT code (1 atoms): 13 s on 8 vCPUs (AMD EPYC).", "PBEsol relaxation of a bulk metal in the DFT code (1 atoms): 8 s on 8 vCPUs (AMD EPYC).", "rev-vdW-DF2 single point of a clean slab, with the search for lower states, in the DFT code (99 atoms): 63 s on 16 vCPUs (AMD EPYC).", "rev-vdW-DF2 states of a free atom in the DFT code (1 atoms): 24 s on 8 vCPUs (AMD EPYC).", "rev-vdW-DF2 relaxation of a bulk metal in the DFT code (1 atoms): 8 s on 8 vCPUs (AMD EPYC).", "HSE06+D3(BJ) single point of a clean slab, with the search for lower states, in the DFT code (99 atoms): 29 s on one H100.", "HSE06+D3(BJ) states of a free atom in the DFT code (1 atoms): 25 s on 8 vCPUs (AMD EPYC).", "HSE06+D3(BJ) single point of a clean slab, for its band edges, in the DFT code (99 atoms): 12 s on one H200."]}